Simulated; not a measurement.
{"material": "Pm-3m MgAu(100) on I4₁/a AgTcO₄(001)", "family": "metals on semiconductors and insulators", "design": {"substrate": "AgTcO4", "film": "MgAu", "fit": 1}, "method": "One abrupt interface between two stoichiometric slabs in vacuum, at 0 K, with the film strained to the substrate. Indices are on the axes of each space group's standard setting. Each crystal was relaxed beforehand in r²SCAN+rVV10 in VASP. The learned potential PET-MAD ranked its faces and endings, and with D3 chose the arrangement, and but for magnetic metals and some other magnets set the film's thinning and inner displacements and each slab's far face, which DFT holds as they are. r²SCAN+rVV10 in our DFT code (PAW, 480 eV, dipole correction) relaxed up to 6 Å on each side of the interface, and the same atoms of each slab alone, for up to three pairs of endings. The values are those of the pair with the highest work of separation less the cost of its two cuts, which is the potential's less what the bare slabs gain in DFT. Band edges are those of the unstrained bulk crystals in HSE06, plus any spin–orbit shift from r²SCAN in VASP, lined up by the atoms' potentials in each slab's middle, and followed to the interface along any field there.", "check_against_measurements": {"summary": "The barriers were compared with published measurements on 249 pairs, whatever face was measured and with a pair's two barriers related by its measured gap, and were 0.45 eV off for electrons and 0.53 for holes (root mean square), with the largest misses on wide gaps. Their differences between two substrates under one metal beat predicting none, though for electrons only narrowly without the gaps of over 5 eV, but those between two metals on one substrate didn't: they were 0.44 eV off against 0.38, though 70% of those measured at 0.2 eV or more had the right sign. The works were compared with those of 62 pairs, mostly from liquid drops on ceramics or glass and then raised by 28% (the median by which the solid metals' calculated surface energies exceed their liquids' measured surface tensions), and were 0.76 J/m² too high on average, most of all on nitrides, SiC and diamond, and their differences were worse than predicting none (1.04 against 0.54 J/m²). The dipole is unchecked. Where two metals' barriers were calculated to differ by 0.65 eV or more, the measured difference was typically a third of that, so a ranking of metals is the calculation's, and may not hold in real contacts. The 25 electron barriers that were calculated at 0.6 eV or less, with 1.5 eV or more for holes, were 0.5 eV too low on average. About a fifth of the library was added after this comparison: most of its magnets, ordered alloys and semimetals, every crystal of over 24 atoms, and those with Pr, Nd or a noble gas. Eleven electron barriers with those metals, seven of them Cr's, were then 0.77 eV off, or 0.43 without Cr on BN, which was 2.2 eV too low. Three more were stopped unfinished.", "properties": {"electron barrier": {"bar": "missed, with an error in a change of substrate of 0.63 eV, against a bar of 0.40 and 1.31 for predicting no change", "least_change_taken_as_resolved": "0.65 eV"}, "hole barrier": {"bar": "missed, with an error in a change of substrate of 0.80 eV, against a bar of 0.40 and 1.71 for predicting no change", "least_change_taken_as_resolved": "0.8 eV"}}, "failed": {"a barrier's change between two metals on one substrate": "an error of 0.44 eV, against a bar of 0.40 and 0.38 for predicting no change", "work of separation": "an error in a change of 1.04 J/m², against a bar of 0.45 and 0.54 for predicting no change"}}, "known_limit": "Against measurements of liquid metals on crystals with a gap, this method's works of separation did worse than predicting no change. They are those of ideal, clean faces, and can be many times the measured ones, above all on diamond, SiC and nitrides. Our DFT code often warns that a k-mesh, which is shifted off Γ, lacks the crystal's symmetry. For 107 bulk crystals with that warning, the HSE06 gaps were within 0.1 eV of VASP's. Its effect on the slabs is untested.", "warnings": ["Nothing tests how far the two crystals would react in time, or whether this interface could be grown. Other faces, endings or oxygen contents can give very different values."], "caution": "Some of these results are doubtful; see the notes after them.", "substrate": {"formula": "AgTcO4", "space_group": "I4_1/a", "lattice_lengths_A": [5.227, 5.227, 11.446], "face": "(001)", "cells_in_the_ending": 1, "outer_planes_before_relaxing": "O₂, AgTc at 1.0 Å, O₂ at 1.9 Å, O₂ at 2.9 Å", "on_the_relaxed_bare_face": "each element's outermost atom lies at a depth of 0.0 Å for O, 1.0 Å for Tc and 1.1 Å for Ag", "hse06_gap_eV": 2.52, "r2scan_rvv10_gap_without_spin_orbit_coupling_eV": 1.58, "spin_orbit_coupling_included": true, "bare_ionisation_energy_eV": 7.93, "bare_electron_affinity_eV": 5.42}, "film": {"formula": "MgAu", "space_group": "Pm-3m", "lattice_lengths_A": [3.253, 3.253, 3.253], "face": "(100)", "cells_in_the_ending": 1, "outer_planes_before_relaxing": "Mg, Au at 1.6 Å", "on_the_relaxed_bare_face": "each element's outermost atom lies at a depth of 0.0 Å for Mg and 1.4 Å for Au", "note": "The lattice lengths are the unstrained crystal's, and the bare levels the strained film's.", "bare_work_function_eV": 3.46}, "fit": "5 cells of MgAu(100) on 2 of AgTcO₄(001), with [02-1] along [110], in 54.6 Å² and 136 atoms; the film is strained by +1.6% and +1.6% in the plane and −2.2% along its normal", "values": {"electron_barrier_eV": 0.2, "hole_barrier_eV": 2.32, "work_of_separation_J_per_m2": 2.37, "shortest_distance_across_A": 1.93, "interface_dipole_eV": -2.15}, "standard_errors": {"electron_barrier_eV": 0.2, "hole_barrier_eV": 0.2, "interface_dipole_eV": 0.2}, "definitions": {"electron_barrier_eV": "The substrate's conduction edge less the Fermi level.", "hole_barrier_eV": "The Fermi level less the substrate's valence edge.", "work_of_separation_J_per_m2": "The energy to part the interface into two relaxed slabs, with the film still strained.", "shortest_distance_across_A": "The shortest distance between an atom of the substrate and one of the film.", "interface_dipole_eV": "How far joining raises the film's levels against the substrate's, from where a common vacuum level puts them.", "standard_errors": "Rough allowances for tied endings, a field in a slab, charge in r²SCAN's bands or a semimetal's gap on the k-mesh. They aren't statistical, and leave out the method's own error."}, "search": ["the learned potential PET-MAD, with D3's dispersion, relaxed 32 placings of 2 pairs of endings, and has a work of separation of 2.54 J/m² for this one", "AgTcO₄ ends, before relaxing and in one cell of its face, in O₂, AgTc at 1.0 Å, O₂ at 1.9 Å, O₂ at 2.9 Å", "MgAu ends, before relaxing and in one cell of its face, in Mg, Au at 1.6 Å"], "other_endings": [], "bonding": "shortest distance across 1.93 Å (Mg–O, the film's atom first); contacts within 1.17 times their covalent radii and 0.7 Å of both atoms' shortest: Mg–O 14.6 per nm² at 1.93–2.00 Å", "structure": {"cell_A": [[5.227, 5.227, 0.0], [-5.227, 5.227, 0.0], [0.0, 0.0, 48.0]], "symbols": "O O Ag Tc O O O O Ag Tc O O O O Ag Tc O O O O Ag Tc O O O O Ag Tc O O O O Ag Tc O O O O Ag Tc O O O O Ag Tc O O O O Ag Tc O O O O Ag Tc O O O O Ag Tc O O O O Ag Tc O O O O Ag Tc O O O O Ag Tc O O O O Ag Tc O O O O Ag Tc O O Au Mg Au Mg Au Mg Au Mg Au Mg Au Mg Au Mg Au Mg Au Mg Au Mg Au Mg Au Mg Au Mg Au Mg Au Mg Au Mg Au Mg Au Mg Au Mg Au Mg", "substrate_atoms": 96, "positions_from_the_learned_potential_A": [[-1.47, 6.07, 6.76], [1.46, 4.39, 6.76], [-0.0, 2.61, 7.84], [-2.62, 5.23, 7.71], [-3.44, 6.43, 8.66], [3.44, 4.03, 8.66], [0.77, 4.01, 9.74], [-0.78, 6.45, 9.75], [2.61, 2.61, 10.63], [5.23, 5.23, 10.69], [4.01, 4.47, 11.65], [-4.01, 5.98, 11.65], [1.23, 3.34, 12.64], [-1.23, 7.11, 12.64], [-2.61, 5.23, 13.6], [0.0, 2.61, 13.6], [-0.73, 9.07, 14.57], [0.73, 1.39, 14.57], [-1.88, 6.61, 15.5], [1.88, 3.84, 15.5], [0.0, 0.0, 16.46], [2.61, 2.61, 16.46], [1.39, 1.88, 17.43], [-1.39, 8.57, 17.43], [-1.39, 5.96, 18.36], [1.39, 4.5, 18.36], [0.0, 2.61, 19.32], [-2.61, 5.23, 19.32], [-3.34, 6.45, 20.29], [3.34, 4.0, 20.29], [0.73, 4.0, 21.22], [-0.73, 6.45, 21.22], [2.61, 2.61, 22.19], [0.0, 0.0, 22.19], [4.0, 4.5, 23.15], [-4.0, 5.96, 23.15], [1.11, 3.49, 24.21], [-1.11, 6.92, 24.24], [-2.6, 5.26, 25.08], [0.03, 2.61, 25.2], [-1.04, 8.82, 26.19], [1.09, 1.64, 26.24], [-1.75, 6.42, 27.43], [1.75, 4.15, 27.03], [0.01, 10.44, 27.87], [2.57, 2.69, 27.61], [1.31, 2.14, 28.97], [-1.47, 8.71, 28.94], [3.76, 6.07, 6.76], [-3.77, 4.39, 6.76], [-0.0, 7.84, 7.84], [2.61, 5.23, 7.71], [1.78, 6.43, 8.66], [-1.79, 4.03, 8.66], [0.77, 9.23, 9.74], [-0.78, 1.23, 9.75], [2.61, 7.84, 10.63], [-0.0, 5.23, 10.69], [-1.22, 4.47, 11.65], [1.22, 5.98, 11.65], [1.23, 8.57, 12.64], [-1.23, 1.88, 12.64], [2.61, 5.23, 13.6], [0.0, 7.84, 13.6], [-0.73, 3.84, 14.57], [0.73, 6.61, 14.57], [3.34, 6.61, 15.5], [-3.34, 3.84, 15.5], [0.0, 5.23, 16.46], [-2.61, 2.61, 16.46], [1.39, 7.11, 17.43], [-1.39, 3.34, 17.43], [3.84, 5.96, 18.36], [-3.84, 4.5, 18.36], [0.0, 7.84, 19.32], [2.61, 5.23, 19.32], [1.88, 6.45, 20.29], [-1.88, 4.0, 20.29], [0.73, 9.23, 21.22], [-0.73, 1.23, 21.22], [-2.61, 2.61, 22.19], [0.0, 5.23, 22.19], [-1.23, 4.5, 23.15], [1.23, 5.96, 23.15], [1.1, 8.72, 24.16], [-1.08, 1.7, 24.26], [2.64, 5.26, 25.06], [0.01, 7.85, 25.16], [-1.02, 3.62, 26.21], [1.06, 6.87, 26.18], [3.47, 6.41, 27.21], [-3.48, 4.13, 26.98], [0.06, 5.29, 27.78], [-2.61, 2.69, 27.54], [1.38, 7.31, 28.93], [-1.52, 3.44, 28.95], [1.45, 5.91, 41.24], [3.54, 4.87, 39.83], [1.45, 5.92, 38.14], [3.54, 4.87, 36.57], [1.41, 5.91, 34.98], [3.46, 4.86, 33.44], [1.32, 5.65, 31.66], [3.48, 4.86, 30.23], [0.4, 9.05, 41.24], [-2.73, 2.78, 39.83], [0.41, 9.05, 38.14], [-2.73, 2.78, 36.57], [0.42, 9.08, 34.97], [-2.73, 2.78, 33.37], [0.44, 9.18, 31.86], [-2.73, 2.81, 30.39], [-1.69, 4.87, 41.24], [0.4, 3.82, 39.83], [-1.68, 4.87, 38.14], [0.41, 3.83, 36.57], [-1.65, 4.88, 34.98], [0.33, 3.77, 33.35], [-1.55, 5.18, 31.66], [0.17, 3.44, 29.93], [2.49, 2.78, 41.24], [-0.64, 6.96, 39.83], [2.5, 2.78, 38.14], [-0.64, 6.96, 36.57], [2.49, 2.78, 35.02], [-0.56, 7.03, 33.36], [2.51, 2.79, 31.93], [-0.36, 7.33, 29.82], [-0.64, 1.73, 41.24], [-3.78, 5.91, 39.83], [-0.64, 1.74, 38.14], [-3.77, 5.92, 36.57], [-0.65, 1.71, 34.97], [-3.7, 5.93, 33.42], [-0.69, 1.59, 31.88], [-3.73, 5.95, 30.25]], "relaxed_positions_A": [[-1.47, 6.07, 6.76], [1.46, 4.39, 6.76], [-0.0, 2.61, 7.84], [-2.62, 5.23, 7.71], [-3.44, 6.43, 8.66], [3.44, 4.03, 8.66], [0.77, 4.01, 9.74], [-0.78, 6.45, 9.75], [2.61, 2.61, 10.63], [5.23, 5.23, 10.69], [4.01, 4.47, 11.65], [-4.01, 5.98, 11.65], [1.23, 3.34, 12.64], [-1.23, 7.11, 12.64], [-2.61, 5.23, 13.6], [0.0, 2.61, 13.6], [-0.73, 9.07, 14.57], [0.73, 1.39, 14.57], [-1.88, 6.61, 15.5], [1.88, 3.84, 15.5], [0.0, 0.0, 16.46], [2.61, 2.61, 16.46], [1.39, 1.88, 17.43], [-1.39, 8.57, 17.43], [-1.39, 5.96, 18.36], [1.39, 4.5, 18.36], [0.0, 2.61, 19.32], [-2.61, 5.23, 19.32], [-3.34, 6.45, 20.29], [3.34, 4.0, 20.29], [0.73, 4.0, 21.22], [-0.73, 6.45, 21.22], [2.61, 2.61, 22.19], [0.0, 0.0, 22.19], [4.0, 4.5, 23.15], [-4.0, 5.96, 23.15], [1.15, 3.47, 24.18], [-1.2, 7.01, 24.13], [-2.6, 5.26, 25.03], [0.03, 2.63, 25.18], [-0.99, 8.87, 26.12], [1.04, 1.6, 26.2], [-1.76, 6.44, 27.27], [1.77, 4.1, 26.99], [0.0, 10.4, 27.87], [2.56, 2.66, 27.61], [1.32, 2.11, 28.96], [-1.48, 8.63, 28.93], [3.76, 6.07, 6.76], [-3.77, 4.39, 6.76], [-0.0, 7.84, 7.84], [2.61, 5.23, 7.71], [1.78, 6.43, 8.66], [-1.79, 4.03, 8.66], [0.77, 9.23, 9.74], [-0.78, 1.23, 9.75], [2.61, 7.84, 10.63], [-0.0, 5.23, 10.69], [-1.22, 4.47, 11.65], [1.22, 5.98, 11.65], [1.23, 8.57, 12.64], [-1.23, 1.88, 12.64], [2.61, 5.23, 13.6], [0.0, 7.84, 13.6], [-0.73, 3.84, 14.57], [0.73, 6.61, 14.57], [3.34, 6.61, 15.5], [-3.34, 3.84, 15.5], [0.0, 5.23, 16.46], [-2.61, 2.61, 16.46], [1.39, 7.11, 17.43], [-1.39, 3.34, 17.43], [3.84, 5.96, 18.36], [-3.84, 4.5, 18.36], [0.0, 7.84, 19.32], [2.61, 5.23, 19.32], [1.88, 6.45, 20.29], [-1.88, 4.0, 20.29], [0.73, 9.23, 21.22], [-0.73, 1.23, 21.22], [-2.61, 2.61, 22.19], [0.0, 5.23, 22.19], [-1.23, 4.5, 23.15], [1.23, 5.96, 23.15], [1.14, 8.67, 24.11], [-1.13, 1.77, 24.24], [2.63, 5.25, 25.03], [-0.02, 7.84, 25.08], [-0.95, 3.71, 26.2], [0.9, 6.72, 26.05], [3.5, 6.48, 27.1], [-3.51, 4.04, 26.88], [0.13, 5.35, 27.89], [-2.53, 2.75, 27.55], [1.45, 7.33, 28.89], [-1.49, 3.49, 28.96], [1.46, 5.91, 41.16], [3.55, 4.86, 39.75], [1.46, 5.91, 38.06], [3.55, 4.86, 36.49], [1.41, 5.87, 34.9], [3.47, 4.85, 33.4], [1.33, 5.63, 31.67], [3.52, 4.82, 30.24], [0.41, 9.04, 41.16], [-2.72, 2.77, 39.75], [0.42, 9.04, 38.06], [-2.72, 2.77, 36.49], [0.42, 9.09, 34.92], [-2.72, 2.77, 33.37], [0.44, 9.15, 31.86], [-2.69, 2.8, 30.4], [-1.68, 4.86, 41.16], [0.41, 3.82, 39.75], [-1.68, 4.86, 38.06], [0.41, 3.82, 36.49], [-1.64, 4.89, 34.9], [0.33, 3.74, 33.32], [-1.55, 5.16, 31.71], [0.22, 3.44, 29.97], [2.5, 2.77, 41.16], [-0.63, 6.95, 39.75], [2.51, 2.77, 38.06], [-0.63, 6.95, 36.49], [2.5, 2.77, 34.96], [-0.55, 7.03, 33.33], [2.51, 2.77, 31.91], [-0.29, 7.34, 29.87], [-0.64, 1.73, 41.16], [-3.77, 5.91, 39.75], [-0.63, 1.73, 38.06], [-3.77, 5.91, 36.49], [-0.63, 1.69, 34.93], [-3.7, 5.91, 33.4], [-0.67, 1.6, 31.87], [-3.75, 5.93, 30.28]], "largest_force_eV_per_A": 0.046}, "notes_on_the_results": {"warnings": ["The Fermi level has reached r²SCAN's own conduction band, whose carriers hold it back, so the barriers are less sure. The edges are read just behind the relaxed atoms."]}, "run_times": ["structure search with the learned potential PET-MAD and D3 (136 atoms): 280 s on 16 vCPUs (Intel Xeon).", "r²SCAN+rVV10 potentials and edges of a bulk crystal in our DFT code (12 atoms): 7 s on 16 vCPUs (AMD EPYC).", "HSE06 band edges of a bulk crystal in our DFT code (12 atoms): 22 s on 16 vCPUs (Intel Xeon).", "r²SCAN+rVV10 relaxation of a slab in our DFT code, 3 runs (40 to 136 atoms): 32 to 214 s each on 16 vCPUs (Intel Xeon).", "r²SCAN+rVV10 single point of a slab in our DFT code, 3 runs (40 to 136 atoms): 40 to 353 s each on 16 vCPUs (Intel Xeon)."]}